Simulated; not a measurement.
{"series": "Paramagnetic Rh on a cation's site, where that cation's formal charge and the defect's charge add to +5, with S = 1", "what_changes": "the host or the site, and with them perhaps the atom that holds the spin", "about": "These values are gathered from the members' own records, and the series may have further members that aren't given here. A pair of members is compared in the methods that have both. The methods disagree on it if two put it in opposite orders, each by more than any stated margin, and it's otherwise too close to tell if one is within that margin. Signs are counted likewise. A percentage is null where the mean size is within the margin. Agreement between methods doesn't show that they're right.", "quantities": [{"quantity": "the isotropic hyperfine coupling of ¹⁰³Rh, in MHz", "methods_and_checks": ["These are calculated by DFT in VASP, in HSE06, a dielectric-dependent PBE0, r²SCAN and PBEsol, all at HSE06's static structure, with no spin–orbit coupling. Even in the hybrids, a small isotropic part can be off by tens of per cent or more for that reason, as each record's tests on radicals show. Each cell has one k-point. For the same spin density a coupling goes as 1/S. Against measured couplings, HSE06's median error in size was 7% for nuclei other than transition-metal guests' own, which passed our check, and 39% for those, which missed it: d³ and d⁵ ions were too small, and the d⁷ and d⁸ ions of Co, Ni and Cu too large."], "members": [{"member": "Rh_Al(+2) in α-Al₂O₃", "HSE06": 37.2, "DD-PBE0": 42.3, "r²SCAN": 33.1, "PBEsol": 22.3}, {"member": "Rh_Ga(+2) in β-Ga₂O₃", "note": "on site 2 of Ga's 2 kinds (6 O at a mean 2.00 Å in the crystal)", "HSE06": 35.8, "DD-PBE0": 37.7, "r²SCAN": 31.5, "PBEsol": 21.5}, {"member": "Rh_Ge(+1) in rutile GeO₂", "HSE06": 37.6, "DD-PBE0": 38.6, "r²SCAN": 33.3, "PBEsol": 23.1}, {"member": "Rh_Hf(+1) in Hf₀.₅Zr₀.₅O₂ in hafnia's polar orthorhombic form, with Hf and Zr in alternate (001) planes", "note": "a small coupling of Zr is rough", "HSE06": 37.8, "DD-PBE0": 36.6, "r²SCAN": 34.7, "PBEsol": 22.6}, {"member": "Rh_Hf(+1) in monoclinic HfO₂", "HSE06": 38.2, "DD-PBE0": 37.8, "r²SCAN": 35.3, "PBEsol": 23.4}, {"member": "Rh_In(+2) in bixbyite In₂O₃", "note": "on site 1 of In's 2 kinds (6 O at a mean 2.18 Å in the crystal)", "HSE06": 34.8, "DD-PBE0": 35.2, "r²SCAN": 31.6, "PBEsol": 19.8}, {"member": "Rh_Sn(+1) in rutile SnO₂", "HSE06": 38.7, "DD-PBE0": 39.6, "r²SCAN": 35.1, "PBEsol": 23.8}, {"member": "Rh_Ti(+1) in rutile TiO₂", "HSE06": 37.6, "DD-PBE0": 33.0, "r²SCAN": 33.8, "PBEsol": 22.6}, {"member": "Rh_Ti(+1) in tetragonal SrTiO₃", "note": "its own record has a further note", "HSE06": 36.9, "DD-PBE0": 34.4, "r²SCAN": 34.3, "PBEsol": 22.5}, {"member": "Rh_Zr(+1) in monoclinic ZrO₂", "note": "a small coupling of Zr is rough", "HSE06": 38.2, "DD-PBE0": 37.2, "r²SCAN": 35.5, "PBEsol": 23.6}], "agreement": {"margin": 1.0, "all methods": {"on_each_member's_sign": {"agree": 10, "disagree": 0}, "on_each_pair's_order": {"agree": 9, "disagree": 11, "too_close_to_tell": 25}}, "DD-PBE0 against HSE06": {"on_each_member's_sign": {"agree": 10, "disagree": 0}, "on_each_pair's_order": {"agree": 12, "disagree": 5, "too_close_to_tell": 28}, "mean_difference": -0.04, "mean_absolute_difference_as_percent_of_the_mean_size": 5.1, "mean_absolute_difference_in_changes_between_members_as_percent_of_their_mean_size": 225.2}, "r²SCAN against HSE06": {"on_each_member's_sign": {"agree": 10, "disagree": 0}, "on_each_pair's_order": {"agree": 20, "disagree": 0, "too_close_to_tell": 25}, "mean_difference": -3.46, "mean_absolute_difference_as_percent_of_the_mean_size": 9.3, "mean_absolute_difference_in_changes_between_members_as_percent_of_their_mean_size": 58.1}, "PBEsol against HSE06": {"on_each_member's_sign": {"agree": 10, "disagree": 0}, "on_each_pair's_order": {"agree": 18, "disagree": 0, "too_close_to_tell": 27}, "mean_difference": -14.8, "mean_absolute_difference_as_percent_of_the_mean_size": 39.6, "mean_absolute_difference_in_changes_between_members_as_percent_of_their_mean_size": 26.2}}}, {"quantity": "the net spin in the space that is nearer to the guest than to any other atom, in electrons", "methods_and_checks": ["These are calculated by DFT in VASP, in HSE06, a dielectric-dependent PBE0, r²SCAN and PBEsol, all at HSE06's static structure, with no spin–orbit coupling. Even in the hybrids, a small isotropic part can be off by tens of per cent or more for that reason, as each record's tests on radicals show. Each cell has one k-point. For the same spin density a coupling goes as 1/S. Against measured couplings, HSE06's median error in size was 7% for nuclei other than transition-metal guests' own, which passed our check, and 39% for those, which missed it: d³ and d⁵ ions were too small, and the d⁷ and d⁸ ions of Co, Ni and Cu too large."], "members": [{"member": "Rh_Al(+2) in α-Al₂O₃", "HSE06": 1.144, "DD-PBE0": 1.2, "r²SCAN": 1.048, "PBEsol": 0.955}, {"member": "Rh_Ga(+2) in β-Ga₂O₃", "note": "on site 2 of Ga's 2 kinds (6 O at a mean 2.00 Å in the crystal)", "HSE06": 1.079, "DD-PBE0": 1.092, "r²SCAN": 0.995, "PBEsol": 0.904}, {"member": "Rh_Ge(+1) in rutile GeO₂", "HSE06": 1.088, "DD-PBE0": 1.091, "r²SCAN": 0.998, "PBEsol": 0.913}, {"member": "Rh_Hf(+1) in Hf₀.₅Zr₀.₅O₂ in hafnia's polar orthorhombic form, with Hf and Zr in alternate (001) planes", "note": "a small coupling of Zr is rough", "HSE06": 1.09, "DD-PBE0": 1.079, "r²SCAN": 1.055, "PBEsol": 0.985}, {"member": "Rh_Hf(+1) in monoclinic HfO₂", "HSE06": 1.148, "DD-PBE0": 1.136, "r²SCAN": 1.085, "PBEsol": 1.002}, {"member": "Rh_In(+2) in bixbyite In₂O₃", "note": "on site 1 of In's 2 kinds (6 O at a mean 2.18 Å in the crystal)", "HSE06": 1.193, "DD-PBE0": 1.185, "r²SCAN": 1.084, "PBEsol": 0.968}, {"member": "Rh_Sn(+1) in rutile SnO₂", "HSE06": 1.167, "DD-PBE0": 1.166, "r²SCAN": 1.07, "PBEsol": 0.975}, {"member": "Rh_Ti(+1) in rutile TiO₂", "HSE06": 1.097, "DD-PBE0": 1.035, "r²SCAN": 1.016, "PBEsol": 0.922}, {"member": "Rh_Ti(+1) in tetragonal SrTiO₃", "note": "its own record has a further note", "HSE06": 1.146, "DD-PBE0": 1.104, "r²SCAN": 1.064, "PBEsol": 0.965}, {"member": "Rh_Zr(+1) in monoclinic ZrO₂", "note": "a small coupling of Zr is rough", "HSE06": 1.137, "DD-PBE0": 1.12, "r²SCAN": 1.079, "PBEsol": 0.998}], "agreement": {"margin": 0.02, "all methods": {"on_each_member's_sign": {"agree": 10, "disagree": 0}, "on_each_pair's_order": {"agree": 16, "disagree": 9, "too_close_to_tell": 20}}, "DD-PBE0 against HSE06": {"on_each_member's_sign": {"agree": 10, "disagree": 0}, "on_each_pair's_order": {"agree": 27, "disagree": 1, "too_close_to_tell": 17}, "mean_difference": -0.0081, "mean_absolute_difference_as_percent_of_the_mean_size": 2.0, "mean_absolute_difference_in_changes_between_members_as_percent_of_their_mean_size": 78.3}, "r²SCAN against HSE06": {"on_each_member's_sign": {"agree": 10, "disagree": 0}, "on_each_pair's_order": {"agree": 23, "disagree": 0, "too_close_to_tell": 22}, "mean_difference": -0.0795, "mean_absolute_difference_as_percent_of_the_mean_size": 7.0, "mean_absolute_difference_in_changes_between_members_as_percent_of_their_mean_size": 56.0}, "PBEsol against HSE06": {"on_each_member's_sign": {"agree": 10, "disagree": 0}, "on_each_pair's_order": {"agree": 18, "disagree": 4, "too_close_to_tell": 23}, "mean_difference": -0.17, "mean_absolute_difference_as_percent_of_the_mean_size": 15.1, "mean_absolute_difference_in_changes_between_members_as_percent_of_their_mean_size": 83.2}}}]}